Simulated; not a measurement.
{"formula": "ScMoC2", "space_group": "P6_3/mmc", "property": "orbital make-up of the electronic states", "method": {"name": "r²SCAN, with Löwdin's projections of the states", "program": "our DFT code", "known_error": "In our tests on 61 crystals, our DFT code and VASP agreed within 0.05 eV on a centre and 1 point on a share nine times in ten, but another choice of orbitals often changes a share by 10 to 60% of itself, and typically moves a centre by 0.1 eV, or by 0.3 for an early metal's d and 0.7 for a metal's p."}, "notes": ["Our DFT code projects the states on free atoms' orbitals, made orthogonal by Löwdin's method, and our own script averages over energy, so counts and shares are approximate.", "A shell's centre is the mean energy of the middle 80% of its filled states, over all its element's atoms, and its marks are the means around their 10% and 90% points. Its count includes its share of the bonds, so a formally empty shell has one too.", "Energies are from the Fermi level, and states are counted down to −17 eV. A shell may have gaps between its marks, so its centre is a mean and needn't be a level. Weight in a distant band can pull a mark far out, and the centre too.", "Densities of states are of both spins, and are converged to about 5%, except beside narrow peaks and in dips. Those at the Fermi level are averaged over about 0.1 eV, so beside a steep edge they take in its tail.", "The rest of the states lies in shells that aren't named, such as most elements' outer s, or in no orbital, as between the atoms. Most metals' empty p shells aren't projected on, so their neighbours' counts and shares take in part of that weight.", "The d shell of Sc is wide enough to take in part of the neighbours' states, so its weight in the filled states and at the Fermi level can be too high."], "values": {"filled_shells": {"Sc 3d": {"electrons_per_atom": 1.9, "centre_eV": null, "lower_mark_eV": null, "upper_mark_eV": -0.9}, "Mo 4d": {"electrons_per_atom": 4.9, "centre_eV": null, "lower_mark_eV": null, "upper_mark_eV": -0.6}, "C 2p": {"electrons_per_atom": 3.2, "centre_eV": -3.23, "lower_mark_eV": -5.3, "upper_mark_eV": -1.0}}, "states_at_the_fermi_level_per_eV_per_atom": 0.69, "mean_states_per_eV_per_atom_in_ranges_from_the_fermi_level": {"−1.5 to 0 eV": 0.41, "−0.3 to 0 eV": 0.61, "0 to 0.3 eV": 0.57, "0 to 1.5 eV": 0.17}, "shares_at_the_fermi_level_percent": {"Mo 4d": 49, "C 2p": 38, "Sc 3d": 9, "the rest": 4}, "states_at_the_fermi_level_per_eV_per_atom_of_its_element": {"Sc 3d": 0.24, "Mo 4d": 1.36, "C 2p": 0.53}}, "structure": {"cell": {"a": 3.125, "c": 10.479}, "sites": [["Sc", "2a", 0, 0, 0], ["Mo", "2c", "1/3", "2/3", 0.25], ["C", "4f", "1/3", "2/3", 0.6348]], "relaxed_in": "r²SCAN", "starting_structure": "a guess, made by putting other elements into another crystal's structure, and relaxing or resizing it with learned potentials"}, "ground_state": {"method": "r²SCAN", "program": "our DFT code", "energy_above_hull_meV_per_atom": 6, "magnetic_order": "none"}, "notes_on_the_results": {"notes": ["Part of Sc 3d lies far down, among the s bands, which pull its lower mark down to −9.1 eV, and can pull its centre too, which comes out at −3.08 eV, so neither is given as a value.", "Part of Mo 4d lies far down, among the s bands, which pull its lower mark down to −9.0 eV, and can pull its centre too, which comes out at −3.63 eV, so neither is given as a value.", "Within 1.5 eV of the Fermi level the density of states, per eV and atom and averaged over about 0.1 eV, is highest (0.69) at −0.05 eV. It stays above half of that from −0.42 to +0.33 eV. Within 1.5 eV of the Fermi level it is lowest (0.025) at +1.15 eV."]}, "run_times": {"this_property": ["Our DFT code, r²SCAN single point with density of states (8 atoms, 676 k-points, 4,032-point k-mesh for the density of states): 22 s on 4 vCPUs (AMD EPYC)."]}}